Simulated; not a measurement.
{"material": "Pm-3m PrMg(100) on P4₂/nmc ZrO₂(001)", "family": "metals on semiconductors and insulators", "design": {"substrate": "ZrO2 P4_2/nmc", "film": "PrMg", "fit": 1}, "method": "One abrupt interface between two stoichiometric slabs in vacuum, at 0 K, with the film strained to the substrate. Indices are on the axes of each space group's standard setting. Each crystal was relaxed beforehand in r²SCAN+rVV10 in VASP. The learned potential PET-MAD ranked its faces and endings, and with D3 chose the arrangement, and but for magnetic metals and some other magnets set the film's thinning and inner displacements and each slab's far face, which DFT holds as they are. r²SCAN+rVV10 in our DFT code (PAW, 480 eV, dipole correction) relaxed up to 6 Å on each side of the interface, and the same atoms of each slab alone, for up to three pairs of endings. The values are those of the pair with the highest work of separation less the cost of its two cuts, which is the potential's less what the bare slabs gain in DFT. Band edges are those of the unstrained bulk crystals in HSE06, plus any spin–orbit shift from r²SCAN in VASP, lined up by the atoms' potentials in each slab's middle, and followed to the interface along any field there.", "check_against_measurements": {"summary": "The barriers were compared with published measurements on 249 pairs, whatever face was measured and with a pair's two barriers related by its measured gap, and were 0.45 eV off for electrons and 0.53 for holes (root mean square), with the largest misses on wide gaps. Their differences between two substrates under one metal beat predicting none, though for electrons only narrowly without the gaps of over 5 eV, but those between two metals on one substrate didn't: they were 0.44 eV off against 0.38, though 70% of those measured at 0.2 eV or more had the right sign. The works were compared with those of 62 pairs, mostly from liquid drops on ceramics or glass and then raised by 28% (the median by which the solid metals' calculated surface energies exceed their liquids' measured surface tensions), and were 0.76 J/m² too high on average, most of all on nitrides, SiC and diamond, and their differences were worse than predicting none (1.04 against 0.54 J/m²). The dipole is unchecked. Where two metals' barriers were calculated to differ by 0.65 eV or more, the measured difference was typically a third of that, so a ranking of metals is the calculation's, and may not hold in real contacts. The 25 electron barriers that were calculated at 0.6 eV or less, with 1.5 eV or more for holes, were 0.5 eV too low on average. About a fifth of the library was added after this comparison: most of its magnets, ordered alloys and semimetals, every crystal of over 24 atoms, and those with Pr, Nd or a noble gas. Eleven electron barriers with those metals, seven of them Cr's, were then 0.77 eV off, or 0.43 without Cr on BN, which was 2.2 eV too low. Three more were stopped unfinished.", "properties": {"electron barrier": {"bar": "missed, with an error in a change of substrate of 0.63 eV, against a bar of 0.40 and 1.31 for predicting no change", "least_change_taken_as_resolved": "0.65 eV"}, "hole barrier": {"bar": "missed, with an error in a change of substrate of 0.80 eV, against a bar of 0.40 and 1.71 for predicting no change", "least_change_taken_as_resolved": "0.8 eV"}}, "failed": {"a barrier's change between two metals on one substrate": "an error of 0.44 eV, against a bar of 0.40 and 0.38 for predicting no change", "work of separation": "an error in a change of 1.04 J/m², against a bar of 0.45 and 0.54 for predicting no change"}}, "known_limit": "Against measurements of liquid metals on crystals with a gap, this method's works of separation did worse than predicting no change. They are those of ideal, clean faces, and can be many times the measured ones, above all on diamond, SiC and nitrides.", "warnings": ["The 4f electrons of Pr are held in the core, as for a trivalent atom, by pslibrary's PAW files with an added f projector that was set by agreement with VASP.", "Nothing tests how far the two crystals would react in time, or whether this interface could be grown. Other faces, endings or oxygen contents can give very different values."], "substrate": {"formula": "ZrO2", "space_group": "P4_2/nmc", "lattice_lengths_A": [3.596, 3.596, 5.201], "face": "(001)", "cells_in_the_ending": 1, "outer_planes_before_relaxing": "O, Zr at 1.0 Å, O at 2.1 Å, O at 2.6 Å", "on_the_relaxed_bare_face": "each element's outermost atom lies at a depth of 0.0 Å for O and 0.9 Å for Zr", "hse06_gap_eV": 5.69, "r2scan_rvv10_gap_without_spin_orbit_coupling_eV": 4.58, "spin_orbit_coupling_included": true, "bare_ionisation_energy_eV": 8.9, "bare_electron_affinity_eV": 3.2}, "film": {"formula": "PrMg", "space_group": "Pm-3m", "lattice_lengths_A": [3.909, 3.909, 3.909], "face": "(100)", "cells_in_the_ending": 1, "outer_planes_before_relaxing": "Pr, Mg at 2.0 Å", "on_the_relaxed_bare_face": "each element's outermost atom lies at a depth of 0.0 Å for Pr and 1.8 Å for Mg", "note": "The lattice lengths are the unstrained crystal's, and the bare levels the strained film's.", "bare_work_function_eV": 2.61}, "fit": "4 cells of PrMg(100) on 5 of ZrO₂(001), with [001] along [120], in 64.7 Å² and 129 atoms; the film is strained by +2.8% and +2.8% in the plane and −5.6% along its normal", "values": {"electron_barrier_eV": 0.65, "hole_barrier_eV": 5.04, "work_of_separation_J_per_m2": 1.54, "shortest_distance_across_A": 2.28, "interface_dipole_eV": -1.24}, "standard_errors": {}, "definitions": {"electron_barrier_eV": "The substrate's conduction edge less the Fermi level.", "hole_barrier_eV": "The Fermi level less the substrate's valence edge.", "work_of_separation_J_per_m2": "The energy to part the interface into two relaxed slabs, with the film still strained.", "shortest_distance_across_A": "The shortest distance between an atom of the substrate and one of the film.", "interface_dipole_eV": "How far joining raises the film's levels against the substrate's, from where a common vacuum level puts them."}, "search": ["the learned potential PET-MAD, with D3's dispersion, relaxed 32 placings of 2 pairs of endings, and has a work of separation of 1.74 J/m² for this one", "ZrO₂ ends, before relaxing and in one cell of its face, in O, Zr at 1.0 Å, O at 2.1 Å, O at 2.6 Å", "PrMg ends, before relaxing and in one cell of its face, in Pr, Mg at 2.0 Å", "the potential has no spin, and was given La in place of Pr"], "other_endings": ["in the same DFT with PrMg ending in Mg, Pr at 2.0 Å, which ranks 0.36 J/m² behind: electron barrier 0.72 eV, hole barrier 4.97 eV, dipole −0.36 eV and work of separation 1.17 J/m², with a bare work function of 3.56 eV for PrMg and Mg–O nearest across (its joined cell's furthest atom, of Pr, moved 1.25 Å; less sure, for a rearranged joined cell and a slab that may have changed form)"], "bonding": "shortest distance across 2.28 Å (Pr–O, the film's atom first); contacts within 1.17 times their covalent radii and 0.7 Å of both atoms' shortest: Pr–O 9.3 per nm² at 2.28–2.56 Å", "structure": {"cell_A": [[3.596, 7.192, 0.0], [-7.192, 3.596, 0.0], [0.0, 0.0, 43.2]], "symbols": "O Zr O O Zr O O Zr O O Zr O O Zr O O Zr O O Zr O O Zr O O Zr O O Zr O O Zr O O Zr O O Zr O O Zr O O Zr O O Zr O O Zr O O Zr O O Zr O O Zr O O Zr O O Zr O O Zr O O Zr O O Zr O O Zr O O Zr O O Zr O O Zr O O Zr O O Zr O O Zr O O Zr O O Zr O O Zr O Mg Pr Mg Pr Mg Pr Mg Pr Mg Pr Mg Pr Mg Pr Mg Pr Mg Pr Mg Pr Mg Pr Mg Pr", "substrate_atoms": 105, "positions_from_the_learned_potential_A": [[-1.82, 3.6, 6.86], [-1.81, 5.4, 7.81], [-3.61, 5.4, 8.75], [-1.81, 3.6, 9.48], [-3.61, 3.6, 10.45], [-3.6, 5.4, 11.46], [-1.8, 3.6, 12.06], [-1.8, 5.39, 13.07], [-3.6, 5.39, 14.11], [-1.8, 3.6, 14.63], [-3.6, 3.6, 15.67], [-3.6, 5.39, 16.71], [-1.8, 3.6, 17.23], [-1.8, 5.39, 18.27], [-3.59, 5.43, 19.34], [-1.81, 3.63, 19.9], [-3.59, 3.58, 20.87], [-3.79, 5.41, 21.9], [-2.04, 3.61, 22.61], [-2.02, 5.44, 23.46], [-3.86, 5.62, 24.5], [-1.82, 7.2, 6.86], [-1.81, 9.0, 7.81], [-3.61, 9.0, 8.75], [-1.81, 7.2, 9.48], [-3.61, 7.19, 10.45], [-3.6, 8.99, 11.46], [-1.8, 7.19, 12.06], [-1.8, 8.99, 13.07], [-3.6, 8.99, 14.11], [-1.8, 7.19, 14.63], [-3.6, 7.19, 15.67], [-3.6, 8.99, 16.71], [-1.8, 7.19, 17.23], [-1.8, 8.99, 18.27], [-3.59, 9.02, 19.36], [-1.81, 7.24, 19.88], [-3.59, 7.24, 20.86], [-3.83, 9.01, 21.93], [-2.04, 7.23, 22.56], [-1.87, 8.99, 23.54], [-3.75, 9.02, 24.58], [-5.41, 3.6, 6.86], [-5.41, 5.4, 7.81], [-0.02, 1.81, 8.75], [-5.41, 3.6, 9.48], [3.58, 7.19, 10.45], [-0.01, 1.8, 11.46], [-5.4, 3.6, 12.06], [-5.39, 5.39, 13.07], [0.0, 1.8, 14.11], [-5.39, 3.6, 14.63], [0.0, 0.0, 15.67], [0.0, 1.8, 16.71], [-5.39, 3.6, 17.23], [-5.39, 5.39, 18.27], [-0.0, 1.84, 19.34], [-5.41, 3.63, 19.89], [-3.6, 10.77, 20.86], [-0.18, 1.81, 21.9], [-5.6, 3.57, 22.55], [-5.54, 5.41, 23.35], [-0.04, 1.62, 24.5], [1.78, 3.6, 6.86], [1.78, 5.4, 7.81], [-0.02, 5.4, 8.75], [1.78, 3.6, 9.48], [-0.02, 3.6, 10.45], [-0.01, 5.4, 11.46], [1.8, 3.6, 12.06], [1.8, 5.39, 13.07], [0.0, 5.39, 14.11], [-5.39, 7.19, 14.63], [0.0, 3.6, 15.67], [0.0, 5.39, 16.71], [-5.39, 7.19, 17.23], [1.8, 5.39, 18.27], [0.0, 5.42, 19.35], [1.79, 3.64, 19.89], [0.0, 3.64, 20.86], [-0.23, 5.43, 21.92], [1.53, 3.65, 22.57], [1.6, 5.43, 23.53], [-0.25, 5.25, 24.5], [1.78, 7.2, 6.86], [-1.81, 1.8, 7.81], [-3.61, 1.81, 8.75], [1.78, 7.2, 9.48], [-0.02, 7.19, 10.45], [-0.01, 8.99, 11.46], [1.8, 7.19, 12.06], [-1.8, 1.8, 13.07], [-3.6, 1.8, 14.11], [1.8, 7.19, 14.63], [0.0, 7.19, 15.67], [-3.6, 1.8, 16.71], [1.8, 7.19, 17.23], [-1.8, 1.8, 18.27], [-3.59, 1.84, 19.35], [1.79, 7.22, 19.89], [0.0, 7.21, 20.86], [-0.19, 8.99, 21.92], [1.56, 7.2, 22.57], [-1.85, 1.78, 23.47], [-3.65, 1.98, 24.51], [-1.94, 8.11, 36.34], [-4.64, 7.21, 34.4], [-1.94, 8.12, 32.47], [-4.71, 7.21, 30.63], [-2.13, 8.18, 28.75], [-3.96, 7.14, 26.28], [-3.73, 4.51, 36.34], [-6.43, 3.62, 34.4], [-3.73, 4.52, 32.47], [-6.36, 3.62, 30.63], [-3.83, 4.61, 28.62], [-7.11, 3.68, 26.28], [1.66, 6.31, 36.34], [-1.04, 5.42, 34.4], [1.66, 6.32, 32.47], [-1.08, 5.45, 30.5], [1.85, 6.24, 28.75], [-0.55, 5.39, 26.79], [-0.14, 2.72, 36.34], [-2.84, 1.82, 34.4], [-0.14, 2.72, 32.47], [-2.8, 1.78, 30.5], [-0.05, 2.62, 28.62], [-3.32, 1.83, 26.79]], "relaxed_positions_A": [[-1.82, 3.6, 6.86], [-1.81, 5.4, 7.81], [-3.61, 5.4, 8.75], [-1.81, 3.6, 9.48], [-3.61, 3.6, 10.45], [-3.6, 5.4, 11.46], [-1.8, 3.6, 12.06], [-1.8, 5.39, 13.07], [-3.6, 5.39, 14.11], [-1.8, 3.6, 14.63], [-3.6, 3.6, 15.67], [-3.6, 5.39, 16.71], [-1.8, 3.6, 17.23], [-1.8, 5.39, 18.27], [-3.6, 5.37, 19.29], [-1.79, 3.59, 19.85], [-3.6, 3.58, 20.86], [-3.65, 5.41, 21.88], [-1.81, 3.6, 22.48], [-1.9, 5.45, 23.33], [-3.52, 5.71, 24.5], [-1.82, 7.2, 6.86], [-1.81, 9.0, 7.81], [-3.61, 9.0, 8.75], [-1.81, 7.2, 9.48], [-3.61, 7.19, 10.45], [-3.6, 8.99, 11.46], [-1.8, 7.19, 12.06], [-1.8, 8.99, 13.07], [-3.6, 8.99, 14.11], [-1.8, 7.19, 14.63], [-3.6, 7.19, 15.67], [-3.6, 8.99, 16.71], [-1.8, 7.19, 17.23], [-1.8, 8.99, 18.27], [-3.6, 8.99, 19.31], [-1.8, 7.19, 19.85], [-3.57, 7.24, 20.9], [-3.63, 8.98, 21.92], [-1.81, 7.26, 22.5], [-1.7, 9.05, 23.61], [-3.59, 8.98, 24.56], [-5.41, 3.6, 6.86], [-5.41, 5.4, 7.81], [-0.02, 1.81, 8.75], [-5.41, 3.6, 9.48], [3.58, 7.19, 10.45], [-0.01, 1.8, 11.46], [-5.4, 3.6, 12.06], [-5.39, 5.39, 13.07], [0.0, 1.8, 14.11], [-5.39, 3.6, 14.63], [0.0, 0.0, 15.67], [0.0, 1.8, 16.71], [-5.39, 3.6, 17.23], [-5.39, 5.39, 18.27], [0.0, 1.82, 19.29], [-5.41, 3.58, 19.87], [-3.61, 10.73, 20.89], [0.02, 1.76, 21.88], [-5.33, 3.56, 22.55], [-5.4, 5.36, 23.53], [-0.1, 1.52, 24.53], [1.78, 3.6, 6.86], [1.78, 5.4, 7.81], [-0.02, 5.4, 8.75], [1.78, 3.6, 9.48], [-0.02, 3.6, 10.45], [-0.01, 5.4, 11.46], [1.8, 3.6, 12.06], [1.8, 5.39, 13.07], [0.0, 5.39, 14.11], [-5.39, 7.19, 14.63], [0.0, 3.6, 15.67], [0.0, 5.39, 16.71], [-5.39, 7.19, 17.23], [1.8, 5.39, 18.27], [0.01, 5.38, 19.29], [1.81, 3.6, 19.89], [0.01, 3.6, 20.88], [-0.07, 5.4, 21.86], [1.67, 3.61, 22.62], [1.72, 5.34, 23.61], [-0.22, 5.47, 24.46], [1.78, 7.2, 6.86], [-1.81, 1.8, 7.81], [-3.61, 1.81, 8.75], [1.78, 7.2, 9.48], [-0.02, 7.19, 10.45], [-0.01, 8.99, 11.46], [1.8, 7.19, 12.06], [-1.8, 1.8, 13.07], [-3.6, 1.8, 14.11], [1.8, 7.19, 14.63], [0.0, 7.19, 15.67], [-3.6, 1.8, 16.71], [1.8, 7.19, 17.23], [-1.8, 1.8, 18.27], [-3.6, 1.81, 19.29], [1.8, 7.19, 19.85], [0.0, 7.19, 20.88], [0.04, 8.98, 21.86], [1.76, 7.12, 22.51], [-1.71, 1.75, 23.33], [-3.39, 1.73, 24.47], [-1.78, 8.1, 36.21], [-4.48, 7.2, 34.28], [-1.78, 8.1, 32.35], [-4.49, 7.23, 30.46], [-1.86, 8.15, 28.6], [-4.05, 7.18, 26.32], [-3.58, 4.5, 36.21], [-6.28, 3.6, 34.28], [-3.58, 4.51, 32.35], [-6.27, 3.58, 30.46], [-3.7, 4.54, 28.58], [-6.72, 3.58, 26.31], [1.82, 6.3, 36.21], [-0.88, 5.4, 34.28], [1.81, 6.3, 32.35], [-0.91, 5.42, 30.44], [1.9, 6.26, 28.6], [-0.58, 5.4, 26.72], [0.02, 2.7, 36.21], [-2.68, 1.81, 34.28], [0.02, 2.71, 32.35], [-2.65, 1.79, 30.44], [0.14, 2.67, 28.57], [-2.98, 1.82, 26.71]], "largest_force_eV_per_A": 0.074}, "run_times": ["structure search with the learned potential PET-MAD and D3 (129 atoms): 339 s on 16 vCPUs (AMD EPYC).", "r²SCAN+rVV10 potentials and edges of a bulk crystal in our DFT code (6 atoms): 4 s on 16 vCPUs (AMD EPYC).", "HSE06 band edges of a bulk crystal in our DFT code (6 atoms): 6 s on 16 vCPUs (AMD EPYC).", "r²SCAN+rVV10 relaxation of a slab in our DFT code, 6 runs (24 to 129 atoms): 23 to 589 s each on 16 vCPUs (AMD EPYC, Intel Xeon).", "r²SCAN+rVV10 single point of a slab in our DFT code, 4 runs (24 to 129 atoms): 32 to 172 s each on 16 vCPUs (AMD EPYC).", "r²SCAN+rVV10 single point of a slab in our DFT code (24 atoms): 42 s on 16 vCPUs (AMD EPYC)."]}